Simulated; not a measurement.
{"reaction": "Ru(dmpd)2 + CH3 → Ru(CH3C(CH2)CHC(CH2)CH2)(dmpd) + CH4", "what": "Abstraction in the gas: CH3 takes H from C.", "abbreviations": {"dmpd": "2,4-dimethylpentadienyl, C7H11"}, "about": "One reaction of two uncharged molecules in the gas. The first is a precursor for atomic layer or chemical vapour deposition, a fragment of one or the product of its earlier exchanges, and the other a co-reactant, etchant, by-product or radical that it may meet. Such reactions run where doses overlap, and are only analogues of those on a surface. The reaction was listed by rule, so the same pair may react faster in another way, and its molecules may never have been made. Each is taken as a monomer, though some, such as BH3 and many of Al's, dimerise. Formulas show which atoms are joined, and no multiple bonds.", "method": {"program": "PySCF 2.15.1, in Gaussian basis sets with density fitting. Elements beyond Kr have scalar-relativistic core potentials, and lighter ones no relativity.", "search": "The learned potential OrbMol-v2 searched each molecule's shapes, conformers and spins. It sought the path from random guesses with the bonds half made, and by drawing the free molecules together, and followed each saddle down on both sides. Isomers of one complex are taken to interconvert freely.", "structures": "The lowest few forms of each molecule and the lowest path's saddles were relaxed in ωB97X-D3(BJ), in def2-TZVP with def2-SVP on C and H. So were that path's intermediates, and the reactants' complex and the deepest one where the potential binds them by over 34 kJ/mol, in one whole spin. That functional also gave the harmonic vibrations (by finite differences), the dipoles, the Mayer bond orders and the Hirshfeld charges, whose free atoms are spherical, spin-restricted Hartree–Fock ones.", "energies": "Single points on those structures in def2-TZVPD, with no counterpoise correction. ωB97M-V is the main method, and each molecule has the spin that is lowest in it. Open shells are unrestricted, and so is a singlet saddle, pair's complex or molecule with a partly filled d shell, where ωB97X-D3(BJ) finds that lower. Those states were tested for stability only in that functional, from which the others start. The d⁰ molecules of Cr, Ru and Os were tested too, unless a doubt says otherwise, but are taken as open shells only where all four functionals prefer that by 8 kJ/mol or more, since exact exchange favours it. Other singlet molecules are restricted and untested. r²SCAN has no exact exchange, and usually puts barriers too low. Spin–orbit coupling is left out, but for the levels of free O, OH and halogen atoms, which are from separate first-order PBE0 runs in our DFT code.", "thermal_terms": "Ideal gases at 1 bar, of rigid rotors with unscaled harmonic vibrations, each in one conformer. The entropy of modes under about 100 cm⁻¹ is damped by Grimme's formula. All the methods share these terms.", "rates": "Transition-state theory from the free reactants over each saddle, with Eckart's tunnelling. That is in series with their meeting, as hard spheres 5 Å across, and with the products' parting, by detailed balance with such a meeting (or for a single product, with its falling apart at kT/h). They're forward rates, in the limit of high pressure, with any complex in a steady state. An error of 10 kJ/mol changes one eightfold at 300 °C. The shared entropies' error can be tenfold too, and isn't in the spread."}, "known_errors": ["Against measurements on small molecules, ωB97M-V missed three of our five marks. Its reaction enthalpies are off by 7 kJ/mol on average (8%) in 27 cases with no transition metal, which passed, and by 20 (24%) in 14 with one, which missed. Its 16 rates of abstraction are off threefold on average, which passed. Its 12 other rates are off twentyfold, and their changes between like cases by 106%, which missed. The worst are its only two of transition metals: Ti(NMe2)4 with NH3 is ten million times too slow, for no known reason, and Fe(CO)4 with H2, which changes spin, 20,000 times too fast. Its 20 activation energies are off by 7 kJ/mol (42%), which missed. In that order CCSD(T), which lacks that Ti case, is off by 6%, 16%, elevenfold, eightfold and 21%. Four more cases have no calculated rate. Nearly all the rates are of silanes and germanes, and none is of Mo, W, Ru, Rh or Ir, nor of an exchange between centres, a silylation, an addition to an oxo or a transfer of O.", "In 47 random cases with a rate, most of them small, a separate search from other random starts gave one over ten times higher in 1 (2%), by 300,000 times, and over ten times lower in 2.", "DFT refines only the potential's lowest saddle for a stage, unless that fails. "], "molecules": {"Ru(dmpd)2": {"spin": "singlet", "reacting_bonds": ["C–H 1.10 Å, order 0.95"], "charges_e": ["Ru +0.38", "C -0.11"], "dipole_D": 2.13, "symmetry_number": 2}, "CH3": {"spin": "doublet", "dipole_D": 0.0, "symmetry_number": 6}, "Ru(CH3C(CH2)CHC(CH2)CH2)(dmpd)": {"search": "This form is from a further search, which started from a like molecule's form. It's 11 kJ/mol under the first search's in ωB97M-V, from which the path was sought.", "spin": "doublet", "charges_e": ["Ru +0.38"], "dipole_D": 1.87, "symmetry_number": 1}, "CH4": {"spin": "singlet", "reacting_bonds": ["C–H 1.10 Å, order 1.00"], "dipole_D": 0.0, "symmetry_number": 12}}, "reaction_enthalpy_at_298_K_kJ_mol": {"ωB97M-V": -47.1, "PW6B95-D3(BJ)": -56.1, "PBE0-D3(BJ)": -51.0, "r²SCAN-D4": -53.7, "range": "9.0 kJ/mol, 17% of their mean size", "signs": "agree"}, "of_which_zero_point_kJ_mol": 3.4, "reaction_entropy_at_298_K_J_mol_K": -0.9, "ωB97M-V_reaction_free_energy_at_1_bar_kJ_mol": {"100 °C": -46.7, "200 °C": -46.5, "300 °C": -46.2, "400 °C": -45.8}, "paths": [{"whole_spin": "doublet", "tries": 224, "path": "The lowest found. A lower one may exist.", "stages": [{"saddle_between": "the reactants' complex and the products' complex, by descents on the potential, whose saddle is like this one", "imaginary_mode_cm-1": "1722i", "enthalpy_over_the_free_reactants_at_298_K_kJ_mol": {"ωB97M-V": 42.8, "PW6B95-D3(BJ)": 30.9, "PBE0-D3(BJ)": 25.7, "r²SCAN-D4": 23.4, "range": "19.4 kJ/mol, 63% of their mean size", "signs": "agree"}, "of_which_zero_point_kJ_mol": -3.7, "entropy_at_298_K_J_mol_K": -127.0, "parting": ["C–H 1.29 Å, order 0.56"], "forming": ["C–H 1.41 Å, order 0.49"], "charge_on_the_first_reactants_atoms_e": 0.01, "spin_on_them": 0.47, "structure_Å": "Ru 0.00 0.00 0.00; C 1.62 -0.97 1.08; H 2.55 -1.20 0.55; H 1.26 -1.78 1.71; C 1.49 0.39 1.51; C 2.60 1.37 1.36; H 3.26 1.34 2.48; H 2.29 2.42 1.25; H 3.35 1.08 0.61; C 0.23 0.87 2.01; H 0.18 1.93 2.27; C -1.02 0.18 1.92; C -1.14 -1.16 1.42; H -2.16 -1.45 1.17; H -0.54 -1.97 1.81; C -2.26 0.99 2.21; H -2.53 0.88 3.27; H -2.13 2.06 2.00; H -3.11 0.61 1.61; C 0.01 -1.28 -1.73; H -0.96 -1.25 -2.24; H 0.42 -2.29 -1.66; C 0.98 -0.25 -1.93; C 2.43 -0.63 -2.15; H 3.13 0.09 -1.69; H 2.64 -1.63 -1.74; H 2.64 -0.66 -3.23; C 0.70 1.14 -1.75; H 1.56 1.81 -1.78; C -0.53 1.68 -1.24; C -1.68 0.85 -1.09; H -2.51 1.30 -0.54; H -2.00 0.20 -1.90; C -0.53 3.12 -0.77; H -0.85 3.78 -1.58; H -1.23 3.25 0.07; H 0.47 3.44 -0.43; C 3.94 1.28 3.71; H 4.49 0.34 3.66; H 4.59 2.17 3.72; H 3.14 1.30 4.45"}], "lowest_complexes_found": [{"what": "the reactants' complex", "enthalpy_over_the_free_reactants_at_298_K_kJ_mol": {"ωB97M-V": -2.7, "PW6B95-D3(BJ)": -3.3, "PBE0-D3(BJ)": -3.0, "r²SCAN-D4": -2.5, "range": "0.8 kJ/mol, of values near zero", "signs": "agree"}, "entropy_at_298_K_J_mol_K": -87.7, "parting": ["C–H 1.10 Å, order 0.95"], "forming": ["C–H 4.44 Å, order 0.00"], "charge_on_the_first_reactants_atoms_e": 0.01, "spin_on_them": 0.02}]}], "rates": {"°C": [100, 200, 300, 400], "log10_rate_constant_cm3_per_molecule_and_s": {"ωB97M-V": [-18.2, -17.3, -16.6, -16.0], "PW6B95-D3(BJ)": [-16.6, -16.0, -15.5, -15.1], "PBE0-D3(BJ)": [-15.9, -15.4, -15.0, -14.7], "r²SCAN-D4": [-15.6, -15.2, -14.8, -14.5], "range": [2.6, 2.1, 1.8, 1.5]}, "ωB97M-V_log10_chance_per_collision": [-9.0, -8.1, -7.4, -6.9], "ωB97M-V_limited_at_300_°C_by": "a saddle", "ωB97M-V_tunnelling_factor_at_the_highest_saddle": [9.2, 3.6, 2.4, 1.8]}, "run_times": ["search over shapes, conformers and spins, with the learned potential OrbMol-v2, 2 runs (36 to 37 atoms): 268 to 286 s each on 16 vCPUs (AMD EPYC).", "ωB97X-D3(BJ) relaxations and vibrations, and single points in four functionals, in PySCF, 3 runs (36 to 37 atoms): 5,352 to 10,936 s each on 16 vCPUs (AMD EPYC, Intel Xeon).", "search over shapes, conformers and spins, with the learned potential OrbMol-v2, 2 runs (4 to 5 atoms): 9 to 13 s each on 4 vCPUs (AMD EPYC, Intel Xeon).", "ωB97X-D3(BJ) relaxations and vibrations, and single points in four functionals, in PySCF, 2 runs (4 to 5 atoms): 15 to 17 s each on 4 vCPUs (AMD EPYC).", "search for a reaction's path, with the learned potential OrbMol-v2, 2 runs (41 atoms): 1,947 to 2,670 s each on 16 vCPUs (AMD EPYC, Intel Xeon).", "ωB97X-D3(BJ) saddle search and vibrations, and single points in four functionals, in PySCF (41 atoms): 16,574 s on 16 vCPUs (AMD EPYC).", "ωB97X-D3(BJ) relaxation of a complex, its vibrations, and single points in four functionals, in PySCF (41 atoms): 14,113 s on 16 vCPUs (AMD EPYC)."]}